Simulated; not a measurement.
{"series": "Diffusion of Au along the Σ3 (111)[1-10] symmetric tilt boundary of metals", "what_changes": "the host", "about": "These values are gathered from the members' own records, and the series may have further members that aren't given here. A pair of members is compared in the methods that have both. The methods disagree on it if two put it in opposite orders, each by more than any stated margin, and it's otherwise too close to tell if one is within that margin. Signs are counted likewise. A percentage is null where the mean size is within the margin. Agreement between methods doesn't show that they're right.", "quantities": [{"quantity": "activation energy in the easiest direction, in eV", "methods_and_checks": ["r²SCAN forms and saddles in the DFT code, from a learned potential's search, with the other methods as single points on those structures, scaled to their own lattices. They're at 0 K, with one defect in a small periodic cell. Each activation energy counts from the lowest state in its own cell, so a boundary that binds the mover can have a higher one than the crystal and still carry more. H, B, C, N and O were made to travel only as interstitials. This sort missed its lab check, of activation energies in metals. Differences between guests in one metal were off by 0.41 eV, or 148% of their measured size. Differences between metals' self-diffusion were off by 0.50 eV, or 54% of their measured size. Most guests' measurements are of the triple product, which includes segregation, and were compared with the route's top over the guest in the perfect crystal. The median of three of our higher-energy boundaries stood for a polycrystal. Each was taken in its easiest direction, though a real polycrystal needs the harder ones too."], "members": [{"member": "Cu (fcc)", "r²SCAN": 1.79, "PBEsol": 1.91, "RPBE": 1.55}, {"member": "Mo (bcc)", "r²SCAN": 2.31, "PBEsol": 2.16, "RPBE": 2.08}], "agreement": {"margin": 0.05, "all methods": {"on_each_member's_sign": {"agree": 2, "disagree": 0}, "on_each_pair's_order": {"agree": 1, "disagree": 0}}, "PBEsol against r²SCAN": {"on_each_member's_sign": {"agree": 2, "disagree": 0}, "on_each_pair's_order": {"agree": 1, "disagree": 0}, "mean_difference": -0.015, "mean_absolute_difference_as_percent_of_the_mean_size": 6.6, "mean_absolute_difference_in_changes_between_members_as_percent_of_their_mean_size": 51.9}, "RPBE against r²SCAN": {"on_each_member's_sign": {"agree": 2, "disagree": 0}, "on_each_pair's_order": {"agree": 1, "disagree": 0}, "mean_difference": -0.235, "mean_absolute_difference_as_percent_of_the_mean_size": 11.5, "mean_absolute_difference_in_changes_between_members_as_percent_of_their_mean_size": 1.9}}}, {"quantity": "segregation energy of the lowest state, in eV (negative where it's bound)", "methods_and_checks": ["r²SCAN forms and saddles in the DFT code, from a learned potential's search, with the other methods as single points on those structures, scaled to their own lattices. They're at 0 K, with one defect in a small periodic cell. Each activation energy counts from the lowest state in its own cell, so a boundary that binds the mover can have a higher one than the crystal and still carry more. H, B, C, N and O were made to travel only as interstitials. This sort missed its lab check, of activation energies in metals. Differences between guests in one metal were off by 0.41 eV, or 148% of their measured size. Differences between metals' self-diffusion were off by 0.50 eV, or 54% of their measured size. Most guests' measurements are of the triple product, which includes segregation, and were compared with the route's top over the guest in the perfect crystal. The median of three of our higher-energy boundaries stood for a polycrystal. Each was taken in its easiest direction, though a real polycrystal needs the harder ones too."], "members": [{"member": "Cu (fcc)", "r²SCAN": 0.0, "PBEsol": 0.0, "RPBE": 0.0}, {"member": "Mo (bcc)", "r²SCAN": -1.55, "PBEsol": -1.4, "RPBE": -1.41}], "agreement": {"margin": 0.05, "all methods": {"on_each_member's_sign": {"agree": 1, "disagree": 0, "too_close_to_tell": 1}, "on_each_pair's_order": {"agree": 1, "disagree": 0}}, "PBEsol against r²SCAN": {"on_each_member's_sign": {"agree": 1, "disagree": 0, "too_close_to_tell": 1}, "on_each_pair's_order": {"agree": 1, "disagree": 0}, "mean_difference": 0.075, "mean_absolute_difference_as_percent_of_the_mean_size": 9.7, "mean_absolute_difference_in_changes_between_members_as_percent_of_their_mean_size": 9.7}, "RPBE against r²SCAN": {"on_each_member's_sign": {"agree": 1, "disagree": 0, "too_close_to_tell": 1}, "on_each_pair's_order": {"agree": 1, "disagree": 0}, "mean_difference": 0.07, "mean_absolute_difference_as_percent_of_the_mean_size": 9.0, "mean_absolute_difference_in_changes_between_members_as_percent_of_their_mean_size": 9.0}}}, {"quantity": "activation energy in the easiest direction less the perfect crystal's, in eV", "methods_and_checks": ["r²SCAN forms and saddles in the DFT code, from a learned potential's search, with the other methods as single points on those structures, scaled to their own lattices. They're at 0 K, with one defect in a small periodic cell. Each activation energy counts from the lowest state in its own cell, so a boundary that binds the mover can have a higher one than the crystal and still carry more. H, B, C, N and O were made to travel only as interstitials. This sort missed its lab check, of activation energies in metals. Differences between guests in one metal were off by 0.41 eV, or 148% of their measured size. Differences between metals' self-diffusion were off by 0.50 eV, or 54% of their measured size. Most guests' measurements are of the triple product, which includes segregation, and were compared with the route's top over the guest in the perfect crystal. The median of three of our higher-energy boundaries stood for a polycrystal. Each was taken in its easiest direction, though a real polycrystal needs the harder ones too."], "members": [{"member": "Cu (fcc)", "r²SCAN": -0.01, "PBEsol": -0.02, "RPBE": -0.02}, {"member": "Mo (bcc)", "r²SCAN": -1.51, "PBEsol": -1.49, "RPBE": -1.33}], "agreement": {"margin": 0.05, "all methods": {"on_each_member's_sign": {"agree": 1, "disagree": 0, "too_close_to_tell": 1}, "on_each_pair's_order": {"agree": 1, "disagree": 0}}, "PBEsol against r²SCAN": {"on_each_member's_sign": {"agree": 1, "disagree": 0, "too_close_to_tell": 1}, "on_each_pair's_order": {"agree": 1, "disagree": 0}, "mean_difference": 0.005, "mean_absolute_difference_as_percent_of_the_mean_size": 2.0, "mean_absolute_difference_in_changes_between_members_as_percent_of_their_mean_size": 2.0}, "RPBE against r²SCAN": {"on_each_member's_sign": {"agree": 1, "disagree": 0, "too_close_to_tell": 1}, "on_each_pair's_order": {"agree": 1, "disagree": 0}, "mean_difference": 0.085, "mean_absolute_difference_as_percent_of_the_mean_size": 12.5, "mean_absolute_difference_in_changes_between_members_as_percent_of_their_mean_size": 12.7}}}, {"quantity": "activation energy of that mover's dilute flux in the easiest direction less the perfect crystal's, in eV (with the segregation energy counted)", "methods_and_checks": ["r²SCAN forms and saddles in the DFT code, from a learned potential's search, with the other methods as single points on those structures, scaled to their own lattices. They're at 0 K, with one defect in a small periodic cell. Each activation energy counts from the lowest state in its own cell, so a boundary that binds the mover can have a higher one than the crystal and still carry more. H, B, C, N and O were made to travel only as interstitials. This sort missed its lab check, of activation energies in metals. Differences between guests in one metal were off by 0.41 eV, or 148% of their measured size. Differences between metals' self-diffusion were off by 0.50 eV, or 54% of their measured size. Most guests' measurements are of the triple product, which includes segregation, and were compared with the route's top over the guest in the perfect crystal. The median of three of our higher-energy boundaries stood for a polycrystal. Each was taken in its easiest direction, though a real polycrystal needs the harder ones too."], "members": [{"member": "Cu (fcc)", "r²SCAN": 0.0, "PBEsol": -0.02, "RPBE": -0.01}, {"member": "Mo (bcc)", "r²SCAN": -3.06, "PBEsol": -2.89, "RPBE": -2.74}], "agreement": {"margin": 0.05, "all methods": {"on_each_member's_sign": {"agree": 1, "disagree": 0, "too_close_to_tell": 1}, "on_each_pair's_order": {"agree": 1, "disagree": 0}}, "PBEsol against r²SCAN": {"on_each_member's_sign": {"agree": 1, "disagree": 0, "too_close_to_tell": 1}, "on_each_pair's_order": {"agree": 1, "disagree": 0}, "mean_difference": 0.075, "mean_absolute_difference_as_percent_of_the_mean_size": 6.2, "mean_absolute_difference_in_changes_between_members_as_percent_of_their_mean_size": 6.2}, "RPBE against r²SCAN": {"on_each_member's_sign": {"agree": 1, "disagree": 0, "too_close_to_tell": 1}, "on_each_pair's_order": {"agree": 1, "disagree": 0}, "mean_difference": 0.155, "mean_absolute_difference_as_percent_of_the_mean_size": 10.8, "mean_absolute_difference_in_changes_between_members_as_percent_of_their_mean_size": 10.8}}}]}